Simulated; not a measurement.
{"film": "amorphous InGaZnO₄ of low density (5.53 g/cm³)", "defect": "two H in an oxygen vacancy", "series": "Pairs of H in oxygen vacancies in amorphous InGaZnO₄ of low density (5.53 g/cm³), from site to site", "method": "Plane-wave PAW DFT in our DFT code, at the one k-point (¼, ¼, ¼) and at the film's own fixed lattice. r²SCAN found the structures, with the middle of a smooth cutoff at 330 eV in the searches and then at 540 eV. HSE06, DD-PBE0 and HISS are single points at those structures, at 510 eV. DD-PBE0 has 1/ε∞ = 0.292 of exact exchange, by the film's calculated ε∞, and HISS is a double range-separated hybrid. An even number of electrons was relaxed without spin, and then tested for a lower magnetic state in r²SCAN, but in the hybrids only at saddles with a narrow gap. \"HSE06, relaxed\" is no single point, but has each structure converged again in HSE06. At each charge DFT relaxed starting structures about the site, and for a full shell that stayed there a learned potential proposed more. The lowest form at the site was taken, which needn't be the lowest in the cell. Where hops were searched, it then settled, step by step, into any lower minimum that it reaches with its electrons kept, either over less than 0.2 eV or, if that minimum is no hop away, by a way no higher than its lowest hop. Values are for the settled form unless they say otherwise. At charge 0 only forms with both H on metals were searched, and others may lie lower. At +2, which was searched less widely, the pair is H₂, or one H on metal with a hydroxyl near it. A hop moves an O or H by over 1.5 Å to another site, or changes what an H is bonded to. It keeps any trapped electrons at every minimum and saddle on its way, and in r²SCAN has a barrier back of at least 0.15 eV. Its barrier is r²SCAN's highest saddle over the start, with no zero-point energy or correction for images. Where it has several, those within 0.1 eV of that one were tested too, and some lower ones, as where its prefactor is large. Its rate adds the waiting time over any of them that lengthens the wait by a quarter or more in some method. An untested one may still be the slowest. A rate is along that one way, and counts no time in any minimum but the start. A hop's end may fall further. A single hop may be undone, so these aren't the activation energies of diffusion. Climbing-image nudged elastic bands (NEBs) ran towards the likeliest neighbouring minima. A saddle was sought at each hump, and any that converged was relaxed down both sides, until saddles, or NEBs with no hump, joined the two ends, or a few rounds had run. The lowest hops found are given, with each sort of end in turn. Rates are from harmonic transition-state theory with quantum modes and no thermal expansion, times Skodje and Truhlar's tunnelling factor for a parabolic barrier. A prefactor is one saddle's rate divided by exp(−barrier/kT), so it includes the zero-point energy, which the barrier leaves out. Every method's rate has r²SCAN's prefactor, in which any other mode within 15 cm⁻¹ of zero counts as 15. The modes are the whole cell's, at the lower cutoff. Structures and charges are r²SCAN's. In, Ga and Zn count as bonded to O within 2.65, 2.35 and 2.5 Å, and to H within 2.45, 2.2 and 2.25. A bond to O is broken or made if it passes that by 0.15 Å on both sides. Coordinates are in Å from the O, the vacant site, the H or the middle of two H.", "film's_making": "The film is modelled by 8 cubic, periodic and stoichiometric cells of 168 atoms, with no surface and no hydrogen of their own. A learned potential cooled each from a melt, at 10 K/ps from 1,900 to 700 K, in a swollen box that it then released, which left it less dense, with wider voids. r²SCAN relaxed the cells to zero pressure, though a cube keeps a shear stress of about 1 GPa, and aged them: it put a vacancy (neutral, and +2) or a proton at each O, or a hydride beside each metal atom, relaxed, undid that and relaxed again, and kept any form that was over 0.04 eV lower with no O–O or metal–metal bond. A wider search can still find lower ones. A sputtered or ALD film isn't made so, and its structure may differ.", "known_errors": "At 34 sites r²SCAN's search was repeated with twice the effort and another seed. Of their 50 lowest barriers, 37 stayed within 0.05 eV. The rest moved by a median of 24%, and three several-fold, mostly as the defect began in another form. At the full cutoff and with opposite finite differences, 12 hops' r²SCAN prefactors moved by 0.08 of a decade (root mean square; 20%), but the harmonic approximation itself wasn't tested. Converged again in cells eight times as large, in r²SCAN at the lower cutoff, 61 barriers moved by 0.10 eV (root mean square; 12% of their mean), and most where the defect rearranges the film widely. Nine more had saddles whose filled level lay over r²SCAN's conduction edge or within 0.3 eV of it, and at least four of those ionised. Even with their electrons kept at the defect, the nine fell by 25% on average (17% in HSE06 at those structures), and two by over 75%. At the same structures, 31 r²SCAN barriers differed in VASP by 0.05 eV (root mean square; 6%). Against the RPA at the same structures, 36 barriers of defects with H were on average 12% lower in r²SCAN, and 7 to 8% in HSE06 and DD-PBE0, while HISS's scattered by 12%. For 24 of bare vacancies, the root mean square difference was 5% in HSE06 and DD-PBE0, 10% in r²SCAN and 14% in HISS.", "lab_check": "We found no measured barrier or rate that is known to be this defect's, so these values are unchecked. Models of films' anneals and transistors' drift that were built on like calculations have missed their tests against measurements.", "cell": {"atoms": "In24 Ga24 Zn24 O96", "side_Å": 13.19, "film's_density_g/cm³": 5.53}, "site": "cell 8, site 85 (In2Zn), an O that was chosen at random, apart from its cell's others", "charges": [{"charge": "0", "start": {"vacant_O_site_in_the_perfect_film": {"its_metals_(and_how_many_O_each_has)": "Zn at 1.96 Å (4 O), In at 2.05 Å (6 O), In at 2.07 Å (6 O)", "Bader_charge_e": -1.26, "electron's_potential_energy_over_the_mean_at_O_eV": 0.57}, "hydrogen_is": "two H on metals", "hydrogen": [{"nearest_O_Å": 2.59, "its_metals": "In at 1.72 Å (4 O)", "other_H_Å": 2.36, "Bader_charge_e": -0.38}, {"nearest_O_Å": 2.624, "its_metals": "Zn at 1.70 Å (3 O), In at 1.92 Å (5 O)", "other_H_Å": 2.36, "Bader_charge_e": -0.45}]}, "search": "31 relaxations at neighbouring places, 10 NEBs and 9 saddles", "ionising": "It can give electrons to the conduction band, as it becomes one H on metal and a hydroxyl. In r²SCAN the lowest such way found has its top 1.51 eV over the start. That is only an upper bound, and has no rate, since the band lies well over its true edge at this k-point.", "hops": [{"hop": "H moves among the metals", "saddles_on_the_way": 1, "H_moves_Å": [2.5, 1.54], "film's_change": {"furthest_move": "Zn by 0.75 Å", "move_over_0.5_Å": "1 Zn"}, "saddle": {"its_unstable_mode_moves_most": "H", "hydrogen": [{"nearest_O_Å": 2.449, "its_metals": "In at 1.86 Å (3 O), Zn at 1.99 Å (4 O)", "other_H_Å": 2.518, "Bader_charge_e": -0.43}, {"nearest_O_Å": 2.783, "its_metals": "In at 1.81 Å (5 O), In at 1.99 Å (3 O)", "other_H_Å": 2.518, "Bader_charge_e": -0.43}], "atoms_within_3.5_Å_of_the_moving_H_xyz": "H 0.00 0.00 0.00; In -0.31 -0.24 -1.82; Zn 1.28 1.52 0.04; O 1.86 0.21 -1.58; O -2.32 0.85 0.30; H -0.09 -2.15 -1.31; O -0.26 2.31 1.07; In -1.33 0.65 2.21; O -0.81 1.72 -2.32; O -1.72 -1.50 2.02; O 2.50 1.10 1.43; In -1.60 2.59 -0.60; Zn 3.00 -1.08 -0.88; O 0.37 -0.13 3.34; In 2.16 -0.73 2.47", "imaginary_wavenumber_cm⁻¹": 54}, "end": {"hydrogen_is": "two H on metals", "hydrogen": [{"nearest_O_Å": 2.51, "its_metals": "In at 1.98 Å (5 O), In at 2.07 Å (5 O)", "other_H_Å": 2.813, "Bader_charge_e": -0.5}, {"nearest_O_Å": 2.846, "its_metals": "In at 1.91 Å (5 O), In at 1.94 Å (5 O)", "other_H_Å": 2.813, "Bader_charge_e": -0.44}]}, "end_over_the_start_eV": {"r²SCAN": 0.15, "HSE06": 0.08, "DD-PBE0": 0.06, "HISS": 0.03, "HSE06, relaxed": 0.1}, "barrier_eV": {"r²SCAN": 0.43, "HSE06": 0.36, "DD-PBE0": 0.35, "HISS": 0.31}, "barrier's_range_across_methods": {"eV": 0.12, "percent_of_their_mean": 33}, "zero-point_change_eV": 0.0, "rates": {"100 °C": {"prefactor_THz": 33.0, "log10_of_the_rate_per_second": {"r²SCAN": 7.7, "HSE06": 8.6, "DD-PBE0": 8.7, "HISS": 9.3}, "range_in_decades": 1.6, "H's_rate_over_D's": 1.2}, "250 °C": {"prefactor_THz": 34.0, "log10_of_the_rate_per_second": {"r²SCAN": 9.4, "HSE06": 10.1, "DD-PBE0": 10.1, "HISS": 10.5}, "range_in_decades": 1.1, "H's_rate_over_D's": 1.1}, "400 °C": {"prefactor_THz": 34.0, "log10_of_the_rate_per_second": {"r²SCAN": 10.3, "HSE06": 10.8, "DD-PBE0": 10.9, "HISS": 11.2}, "range_in_decades": 0.9, "H's_rate_over_D's": 1.1}}, "notes": ["At the saddle, a run in relaxed HSE06 failed."]}, {"hop": "H moves among the metals", "saddles_on_the_way": 1, "H_moves_Å": [3.75, 1.64], "film's_change": {"furthest_move": "Zn by 0.83 Å", "move_over_0.5_Å": "2 Zn and 1 O", "bonds_broken": "1 Zn–O", "bonds_made": "1 Zn–O"}, "saddle": {"its_unstable_mode_moves_most": "H", "hydrogen": [{"nearest_O_Å": 2.203, "its_metals": "Zn at 1.74 Å (4 O), In at 1.77 Å (3 O)", "other_H_Å": 2.972, "Bader_charge_e": -0.39}, {"nearest_O_Å": 2.914, "its_metals": "In at 1.91 Å (3 O), In at 1.98 Å (5 O)", "other_H_Å": 2.972, "Bader_charge_e": -0.45}], "atoms_within_3.5_Å_of_the_moving_H_xyz": "H 0.00 0.00 0.00; Zn 0.33 -1.41 -0.97; In 1.26 0.27 1.22; O -1.87 0.06 1.16; O -1.28 -0.43 -1.86; O 2.26 -0.62 -0.56; Ga -2.50 0.20 -0.60; O 0.92 2.33 1.02; Zn -0.60 1.46 -2.21; O -0.45 -2.74 0.43; H 1.38 -1.31 2.28; O -2.20 1.92 -1.17; In 2.42 0.88 -2.06; In -2.21 -2.03 1.47; O 0.80 0.10 -3.36", "imaginary_wavenumber_cm⁻¹": 124}, "end": {"hydrogen_is": "two H on metals", "hydrogen": [{"nearest_O_Å": 2.339, "its_metals": "Zn at 1.79 Å (4 O), In at 2.02 Å (4 O), In at 2.18 Å (6 O)", "other_H_Å": 3.701, "Bader_charge_e": -0.49}, {"nearest_O_Å": 2.821, "its_metals": "In at 1.91 Å (4 O), In at 2.02 Å (5 O)", "other_H_Å": 3.701, "Bader_charge_e": -0.44}]}, "end_over_the_start_eV": {"r²SCAN": 0.76, "HSE06": 0.77, "DD-PBE0": 0.79, "HISS": 0.89, "HSE06, relaxed": 0.78}, "barrier_eV": {"r²SCAN": 1.08, "HSE06": 1.04, "DD-PBE0": 1.05, "HISS": 1.09, "HSE06, relaxed": 1.04}, "barrier's_range_across_methods": {"eV": 0.05, "percent_of_their_mean": 4}, "zero-point_change_eV": 0.0, "rates": {"100 °C": {"prefactor_THz": 12.0, "log10_of_the_rate_per_second": {"r²SCAN": -1.5, "HSE06": -1.0, "DD-PBE0": -1.1, "HISS": -1.6, "HSE06, relaxed": -1.0}, "range_in_decades": 0.6, "H's_rate_over_D's": 1.0}, "250 °C": {"prefactor_THz": 13.0, "log10_of_the_rate_per_second": {"r²SCAN": 2.7, "HSE06": 3.1, "DD-PBE0": 3.0, "HISS": 2.6, "HSE06, relaxed": 3.1}, "range_in_decades": 0.4, "H's_rate_over_D's": 1.1}, "400 °C": {"prefactor_THz": 14.0, "log10_of_the_rate_per_second": {"r²SCAN": 5.1, "HSE06": 5.3, "DD-PBE0": 5.3, "HISS": 5.0, "HSE06, relaxed": 5.3}, "range_in_decades": 0.3, "H's_rate_over_D's": 1.1}}}, {"hop": "from two H on metals to H₂", "saddles_on_the_way": 2, "H_moves_Å": [3.29, 1.35], "film's_change": {"furthest_move": "Zn by 0.92 Å", "move_over_0.5_Å": "1 Zn"}, "saddle": {"its_unstable_mode_moves_most": "H", "hydrogen": [{"nearest_O_Å": 2.576, "its_metals": "In at 2.05 Å (5 O), In at 2.19 Å (5 O)", "other_H_Å": 1.165, "Bader_charge_e": -0.24}, {"nearest_O_Å": 2.654, "its_metals": "Zn at 1.72 Å (3 O)", "other_H_Å": 1.165, "Bader_charge_e": -0.32}], "atoms_within_3.5_Å_of_the_moving_H_xyz": "H 0.00 0.00 0.00; H 0.93 -0.17 -0.68; In -1.08 -1.58 0.72; In -1.15 1.86 0.02; O -0.71 1.46 -2.00; Zn 2.32 1.14 0.91; O 1.02 2.49 0.56; Zn 2.10 0.14 -1.91; O 0.72 -2.23 1.78; O -2.61 -1.20 -1.07; O -0.45 -2.92 -0.88; Zn -1.90 0.07 -2.45", "imaginary_wavenumber_cm⁻¹": 1061}, "end": {"hydrogen_is": "H₂", "hydrogen": [{"nearest_O_Å": 2.149, "other_H_Å": 0.754, "Bader_charge_e": 0.02}, {"nearest_O_Å": 2.426, "other_H_Å": 0.754, "Bader_charge_e": -0.05}], "trapped_electrons": {"of_the_highest_filled_level": "In with 4 O has 26% (and gains 0.70 e), In with 5 O has 16% (and gains 0.43 e)", "closest_of_those_metals": "In–In at 3.16 Å, against 3.73 in the perfect film"}}, "end_over_the_start_eV": {"r²SCAN": 0.07, "HSE06": 0.11, "DD-PBE0": 0.16, "HISS": 0.28, "HSE06, relaxed": 0.11}, "barrier_eV": {"r²SCAN": 1.23, "HSE06": 1.38, "DD-PBE0": 1.47, "HISS": 1.64, "HSE06, relaxed": 1.4}, "barrier's_range_across_methods": {"eV": 0.41, "percent_of_their_mean": 29}, "zero-point_change_eV": -0.12, "rates": {"100 °C": {"prefactor_THz": 2600.0, "log10_of_the_rate_per_second": {"r²SCAN": -1.2, "HSE06": -3.3, "DD-PBE0": -4.4, "HISS": -6.8, "HSE06, relaxed": -3.5}, "range_in_decades": 5.6, "H's_rate_over_D's": 3.6}, "250 °C": {"prefactor_THz": 870.0, "log10_of_the_rate_per_second": {"r²SCAN": 3.1, "HSE06": 1.6, "DD-PBE0": 0.8, "HISS": -0.9, "HSE06, relaxed": 1.5}, "range_in_decades": 4.0, "H's_rate_over_D's": 2.3}, "400 °C": {"prefactor_THz": 550.0, "log10_of_the_rate_per_second": {"r²SCAN": 5.5, "HSE06": 4.4, "DD-PBE0": 3.7, "HISS": 2.4, "HSE06, relaxed": 4.3}, "range_in_decades": 3.1, "H's_rate_over_D's": 1.9}}}]}], "note_on_the_runs": "A run of rough relaxations has up to four, with the time of all and the steps of the longest.", "run_times": ["rough r²SCAN relaxations of a search, in our DFT code, 8 runs (169 atoms): 306 to 620 s each on 8 vCPUs (AMD EPYC).", "rough r²SCAN bands, with their saddles and descents, in our DFT code, 10 runs (169 atoms): 162 to 1,873 s each on 8 vCPUs (AMD EPYC).", "r²SCAN saddle search and single point, in our DFT code, 4 runs (169 atoms): 263 to 343 s each on 8 vCPUs (AMD EPYC).", "single points in HSE06, DD-PBE0, HISS, with the search for lower states, in our DFT code, 6 runs (169 atoms): 39 to 97 s each on one H200.", "r²SCAN relaxation and single point, in our DFT code, 3 runs (169 atoms): 188 to 317 s each on 8 vCPUs (AMD EPYC).", "HSE06 relaxation and single point, in our DFT code, 3 runs (169 atoms): 22 to 37 s each on one H200.", "the whole cell's rough r²SCAN force constants, by finite differences, in our DFT code, 4 runs (169 atoms): 184 to 206 s each on one H200.", "HSE06 saddle search and single point, in our DFT code, 2 runs (169 atoms): 35 to 36 s each on one H200."]}